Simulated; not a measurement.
{"material": "C2/c Ta₂O₅(111) on Pnma Sr₂Si(100)", "family": "junctions of semiconductors and insulators", "design": {"substrate": "Sr2Si", "film": "Ta2O5", "fit": 1}, "method": "One abrupt interface between two stoichiometric slabs in vacuum, at 0 K, with the film strained to the substrate. Indices are on the axes of each space group's standard setting. Each crystal was relaxed beforehand in r²SCAN+rVV10 in VASP. The learned potential PET-MAD ranked its faces and endings, and with D3 chose the arrangement, and but for magnetic metals and some other magnets set the film's thinning and inner displacements and each slab's far face, which DFT holds as they are. r²SCAN+rVV10 in our DFT code (PAW, 480 eV, dipole correction) relaxed up to 6 Å on each side of the interface, and the same atoms of each slab alone, for up to three pairs of endings. The values are those of the pair with the highest work of separation less the cost of its two cuts, which is the potential's less what the bare slabs gain in DFT. Band edges are those of the unstrained bulk crystals in HSE06, plus any spin–orbit shift from r²SCAN in VASP, lined up by the atoms' potentials in each slab's middle, and followed to the interface along any field there.", "check_against_measurements": {"summary": "The valence offsets were compared with published measurements on 103 pairs, whatever face was measured, and the conduction offsets on 40, many of them derived from measured gaps. They were 0.91 and 0.93 eV off (root mean square). Half of the valence offsets were within 0.38 eV, but 19 missed by over 1 eV, and the worst by 3.9 eV. Sorted afterwards, those with a face that is said to be made neutral by a partly filled plane, or with a warning of a field, did no better than predicting no change, and those with a gap of over 6 eV were about 1.2 eV off. The work and the dipole are unchecked. About a fifth of the library was added after this comparison: most of its magnets, ordered alloys and semimetals, every crystal of over 24 atoms, and those with Pr, Nd or a noble gas.", "properties": {"valence offset": {"bar": "missed, with a mean error in a change of 0.92 eV, against a bar of 0.35 and 1.76 for predicting no change", "least_change_taken_as_resolved": "0.95 eV"}, "conduction offset": {"bar": "missed, with a mean error in a change of 0.70 eV, against a bar of 0.35 and 1.42 for predicting no change", "least_change_taken_as_resolved": "0.95 eV"}}}, "known_limit": "Our DFT code often warns that a k-mesh, which is shifted off Γ, lacks the crystal's symmetry. For 107 bulk crystals with that warning, the HSE06 gaps were within 0.1 eV of VASP's. Its effect on the slabs is untested.", "warnings": ["This is the B form of Ta₂O₅, which is made under pressure, and not the form of usual films.", "Nothing tests how far the two crystals would react in time, or whether this interface could be grown. Other faces, endings or oxygen contents can give very different values."], "caution": "Some of these results are doubtful; see the notes after them.", "substrate": {"formula": "Sr2Si", "space_group": "Pnma", "lattice_lengths_A": [8.091, 5.12, 9.56], "face": "(100)", "cells_in_the_ending": 1, "outer_planes_before_relaxing": "Sr, Sr at 1.1 Å, Si₂ at 1.9 Å, Sr at 2.7 Å", "on_the_relaxed_bare_face": "each element's outermost atom lies at a depth of 0.0 Å for Sr and 1.2 Å for Si", "hse06_gap_eV": 0.79, "r2scan_rvv10_gap_without_spin_orbit_coupling_eV": 0.59, "spin_orbit_coupling_included": true, "bare_ionisation_energy_eV": 2.44, "bare_electron_affinity_eV": 1.65}, "film": {"formula": "Ta2O5", "space_group": "C2/c", "lattice_lengths_A": [12.798, 4.838, 5.511], "face": "(111)", "cells_in_the_ending": 1, "outer_planes_before_relaxing": "O₂, Ta₂O₂ at 0.8 Å, O₂ at 1.3 Å, Ta₂O₂ at 1.9 Å", "on_the_relaxed_bare_face": "each element's outermost atom lies at a depth of 0.0 Å for O and 0.9 Å for Ta", "note": "The lattice lengths are the unstrained crystal's, and the bare levels the strained film's.", "hse06_gap_eV": 4.69, "r2scan_rvv10_gap_without_spin_orbit_coupling_eV": 3.68, "spin_orbit_coupling_included": true, "bare_ionisation_energy_eV": 8.38, "bare_electron_affinity_eV": 3.69}, "fit": "2 cells of Ta₂O₅(111) on 2 of Sr₂Si(100), with [11-2] along [001], in 97.9 Å² and 240 atoms; the film is strained by +2.4% and −4.5% in the plane and −0.3% along its normal", "values": {"valence_offset_eV": -3.37, "conduction_offset_eV": 0.53, "work_of_separation_J_per_m2": 1.69, "shortest_distance_across_A": 2.23, "interface_dipole_eV": 2.57, "alignment": "straddling (type I), with the lower conduction edge in Sr₂Si and the higher valence edge in Sr₂Si"}, "standard_errors": {}, "definitions": {"valence_offset_eV": "The film's valence edge less the substrate's.", "conduction_offset_eV": "The film's conduction edge less the substrate's.", "work_of_separation_J_per_m2": "The energy to part the interface into two relaxed slabs, with the film still strained.", "shortest_distance_across_A": "The shortest distance between an atom of the substrate and one of the film.", "interface_dipole_eV": "How far joining raises the film's levels against the substrate's, from where a common vacuum level puts them."}, "search": ["the learned potential PET-MAD, with D3's dispersion, relaxed 32 placings, and has a work of separation of 2.04 J/m² for this one", "Sr₂Si ends, before relaxing and in one cell of its face, in Sr, Sr at 1.1 Å, Si₂ at 1.9 Å, Sr at 2.7 Å", "Ta₂O₅ ends, before relaxing and in one cell of its face, in O₂, Ta₂O₂ at 0.8 Å, O₂ at 1.3 Å, Ta₂O₂ at 1.9 Å"], "other_endings": [], "bonding": "shortest distance across 2.23 Å (O–Sr, the film's atom first); contacts within 1.17 times their covalent radii and 0.7 Å of both atoms' shortest: O–Sr 23.5 per nm² at 2.23–3.02 Å, Ta–Si 2.0 per nm² at 2.46–2.73 Å, Ta–Sr 1.0 per nm² at 3.22 Å", "structure": {"cell_A": [[0.0, 9.56, 0.0], [-10.241, 0.0, 0.0], [0.0, 0.0, 57.6]], "symbols": "Sr Sr Si Si Sr Sr Sr Sr Si Si Sr Sr Sr Sr Si Si Sr Sr Sr Sr Si Si Sr Sr Sr Sr Si Si Sr Sr Sr Sr Si Si Sr Sr Sr Sr Si Si Sr Sr Sr Sr Si Si Sr Sr Sr Sr Si Si Sr Sr Sr Sr Si Si Sr Sr Sr Sr Si Si Sr Sr Sr Sr Si Si Sr Sr O O O Ta O Ta O O Ta O Ta O O O O O O Ta O Ta O O Ta O Ta O O O O O O Ta O Ta O O Ta O Ta O O O O O O Ta O Ta O O Ta O Ta O O O O O O Ta O Ta O O Ta O Ta O O O O O O Ta O Ta O O Ta O Ta O O O O O O Ta O Ta O O Ta O Ta O O O O O O Ta O Ta O O Ta O Ta O O O O O O Ta O Ta O O Ta O Ta O O O O O O Ta O Ta O O Ta O Ta O O O O O O Ta O Ta O O Ta O Ta O O O O O O Ta O Ta O O Ta O Ta O O O", "substrate_atoms": 72, "positions_from_the_learned_potential_A": [[-3.84, 7.68, 7.24], [-3.84, 3.75, 7.73], [-1.28, 5.83, 8.5], [-3.84, 0.95, 8.92], [-1.28, 8.96, 9.58], [-1.27, 3.1, 10.56], [-3.83, 6.44, 10.91], [-3.84, 0.73, 12.08], [-1.28, 8.58, 12.78], [-3.84, 3.8, 12.84], [-1.28, 5.52, 13.61], [-1.28, 1.68, 14.68], [-3.84, 7.88, 14.99], [-3.84, 4.04, 16.06], [-1.28, 5.76, 16.83], [-3.84, 0.98, 16.89], [-1.28, 8.82, 17.65], [-1.28, 3.1, 18.73], [-3.84, 6.46, 19.04], [-3.84, 0.74, 20.11], [-1.28, 8.58, 20.88], [-3.84, 3.8, 20.93], [-1.28, 5.52, 21.7], [-1.28, 1.68, 22.77], [-3.84, 7.88, 23.08], [-3.84, 4.04, 24.16], [-1.28, 5.76, 24.92], [-3.84, 0.98, 24.98], [-1.07, 8.83, 26.09], [-1.69, 2.68, 26.58], [-3.58, 6.39, 26.92], [-4.28, 9.07, 29.5], [-1.52, 7.92, 29.08], [-3.86, 2.58, 29.02], [-1.84, 4.95, 30.01], [-0.76, 1.62, 30.08], [-8.96, 7.68, 7.24], [-8.96, 3.75, 7.73], [-6.4, 5.83, 8.5], [-8.96, 0.95, 8.92], [-6.4, 8.96, 9.58], [-6.39, 3.1, 10.56], [-8.95, 6.44, 10.91], [-8.96, 0.73, 12.08], [-6.4, 8.58, 12.78], [-8.96, 3.8, 12.84], [-6.4, 5.52, 13.61], [-6.4, 1.68, 14.68], [-8.96, 7.88, 14.99], [-8.96, 4.04, 16.06], [-6.4, 5.76, 16.83], [-8.96, 0.98, 16.89], [-6.4, 8.82, 17.65], [-6.4, 3.1, 18.73], [-8.96, 6.46, 19.04], [-8.96, 0.74, 20.11], [-6.4, 8.58, 20.88], [-8.96, 3.8, 20.93], [-6.4, 5.52, 21.7], [-6.4, 1.68, 22.77], [-8.96, 7.88, 23.08], [-8.96, 4.04, 24.16], [-6.4, 5.76, 24.92], [-8.96, 0.98, 24.98], [-6.5, 8.91, 25.87], [-6.09, 3.05, 26.81], [-9.41, 5.5, 27.3], [-8.51, 8.55, 29.38], [-6.53, 6.34, 27.58], [-8.96, 1.74, 27.35], [-5.8, 5.61, 30.66], [-7.36, 2.6, 30.43], [-6.42, 9.5, 50.36], [-8.41, 7.09, 50.14], [-9.25, 0.12, 49.7], [-7.69, 1.18, 49.5], [-1.09, 7.32, 49.54], [-0.05, 3.84, 49.27], [-3.8, 7.54, 49.91], [-1.67, 0.35, 49.0], [-0.32, 8.72, 48.58], [-4.37, 0.41, 48.35], [-2.92, 1.73, 48.54], [-1.09, 2.78, 48.16], [-7.42, 0.74, 47.79], [-8.88, 8.02, 47.55], [-9.94, 0.72, 47.04], [-1.2, 8.1, 46.87], [-2.34, 1.14, 46.36], [-0.61, 2.16, 46.09], [-4.19, 8.19, 46.17], [-8.36, 9.43, 46.09], [-6.83, 8.47, 45.72], [-10.12, 6.02, 45.64], [-3.59, 0.13, 45.19], [-7.73, 1.42, 45.17], [-1.11, 7.39, 45.16], [-9.48, 8.49, 44.82], [-0.39, 1.53, 44.4], [-1.93, 8.95, 44.25], [-2.98, 1.61, 43.7], [-4.53, 9.03, 43.56], [-0.55, 6.85, 43.13], [-8.97, 7.93, 42.84], [-7.47, 9.14, 42.85], [-1.31, 0.87, 42.79], [-10.15, 9.33, 42.3], [-8.3, 2.19, 42.35], [-1.78, 5.87, 41.87], [-0.75, 2.38, 41.81], [-4.37, 8.37, 41.83], [-2.55, 9.44, 41.53], [-8.81, 7.27, 41.1], [-0.12, 5.12, 40.96], [-1.17, 7.35, 40.41], [-7.84, 0.42, 40.26], [-3.86, 7.81, 39.84], [-2.04, 8.88, 39.55], [-0.54, 0.53, 39.56], [-9.74, 6.6, 39.5], [-3.22, 0.72, 39.01], [-1.37, 3.14, 39.06], [-10.21, 2.05, 38.58], [-9.18, 8.12, 38.52], [-7.67, 9.33, 38.54], [-0.74, 5.62, 38.24], [-1.88, 8.22, 37.81], [-8.55, 1.3, 37.66], [-4.48, 8.3, 37.11], [-0.91, 1.38, 36.97], [-7.16, 8.76, 36.54], [-0.17, 5.14, 36.35], [-8.86, 6.25, 36.36], [-2.77, 7.55, 36.28], [-1.39, 6.44, 35.67], [-9.84, 8.74, 35.62], [-8.32, 7.75, 35.32], [-2.29, 9.04, 35.21], [-0.75, 0.67, 35.28], [-9.22, 1.71, 34.93], [-5.23, 9.27, 34.47], [-1.62, 2.19, 34.36], [-7.86, 9.12, 33.71], [-8.99, 6.61, 33.83], [-0.39, 0.09, 33.1], [-8.91, 1.0, 32.91], [-2.1, 7.22, 32.81], [-0.89, 3.76, 33.07], [-9.89, 2.61, 32.26], [-2.7, 0.36, 31.47], [-1.42, 8.49, 31.66], [-0.38, 5.23, 31.98], [-8.86, 6.32, 32.03], [-7.26, 7.47, 31.62], [-8.67, 0.67, 31.07], [-9.86, 7.74, 31.32], [-1.3, 4.72, 50.36], [-3.29, 2.31, 50.14], [-4.13, 4.9, 49.7], [-2.57, 5.96, 49.5], [-6.21, 2.54, 49.54], [-5.17, 8.62, 49.27], [-8.92, 2.76, 49.91], [-6.79, 5.13, 49.0], [-5.44, 3.94, 48.58], [-9.49, 5.19, 48.35], [-8.04, 6.51, 48.54], [-6.22, 7.56, 48.16], [-2.3, 5.52, 47.79], [-3.76, 3.24, 47.55], [-4.82, 5.5, 47.04], [-6.32, 3.32, 46.87], [-7.46, 5.92, 46.36], [-5.73, 6.94, 46.09], [-9.31, 3.41, 46.17], [-3.24, 4.65, 46.09], [-1.71, 3.69, 45.72], [-5.0, 1.24, 45.64], [-8.71, 4.91, 45.19], [-2.61, 6.2, 45.17], [-6.23, 2.61, 45.16], [-4.36, 3.71, 44.82], [-5.51, 6.31, 44.4], [-7.05, 4.17, 44.25], [-8.1, 6.39, 43.7], [-9.65, 4.25, 43.56], [-5.67, 2.07, 43.13], [-3.85, 3.15, 42.84], [-2.35, 4.36, 42.85], [-6.43, 5.65, 42.79], [-5.03, 4.55, 42.3], [-3.18, 6.97, 42.35], [-6.9, 1.09, 41.87], [-5.87, 7.16, 41.81], [-9.49, 3.59, 41.83], [-7.67, 4.66, 41.53], [-3.69, 2.49, 41.1], [-5.24, 0.34, 40.96], [-6.29, 2.57, 40.41], [-2.72, 5.2, 40.26], [-8.98, 3.03, 39.84], [-7.16, 4.1, 39.55], [-5.66, 5.31, 39.56], [-4.62, 1.82, 39.5], [-8.34, 5.5, 39.01], [-6.49, 7.92, 39.06], [-5.08, 6.83, 38.58], [-4.06, 3.34, 38.52], [-2.55, 4.55, 38.54], [-5.86, 0.84, 38.24], [-7.0, 3.44, 37.81], [-3.43, 6.08, 37.66], [-9.6, 3.52, 37.11], [-6.03, 6.16, 36.97], [-2.04, 3.98, 36.54], [-5.33, 0.28, 36.3], [-3.83, 1.48, 36.29], [-7.97, 2.73, 36.28], [-6.45, 1.78, 35.52], [-4.78, 3.93, 35.5], [-3.14, 2.98, 35.36], [-7.26, 4.17, 35.03], [-5.82, 5.63, 35.27], [-4.06, 6.56, 35.01], [-10.21, 4.33, 34.63], [-6.62, 7.11, 34.41], [-2.64, 4.47, 33.91], [-4.2, 2.21, 33.68], [-5.42, 5.01, 33.32], [-3.55, 5.99, 33.07], [-7.37, 2.2, 32.99], [-6.05, 8.66, 32.84], [-4.73, 7.43, 32.36], [-8.05, 4.88, 31.12], [-5.88, 3.1, 33.72], [-5.45, 0.43, 31.65], [-3.86, 2.07, 31.44], [-2.19, 3.01, 31.73], [-3.57, 5.34, 31.37], [-5.45, 3.18, 31.75]], "relaxed_positions_A": [[-3.84, 7.68, 7.24], [-3.84, 3.75, 7.73], [-1.28, 5.83, 8.5], [-3.84, 0.95, 8.92], [-1.28, 8.96, 9.58], [-1.27, 3.1, 10.56], [-3.83, 6.44, 10.91], [-3.84, 0.73, 12.08], [-1.28, 8.58, 12.78], [-3.84, 3.8, 12.84], [-1.28, 5.52, 13.61], [-1.28, 1.68, 14.68], [-3.84, 7.88, 14.99], [-3.84, 4.04, 16.06], [-1.28, 5.76, 16.83], [-3.84, 0.98, 16.89], [-1.28, 8.82, 17.65], [-1.28, 3.1, 18.73], [-3.84, 6.46, 19.04], [-3.84, 0.74, 20.11], [-1.28, 8.58, 20.88], [-3.84, 3.8, 20.93], [-1.28, 5.52, 21.7], [-1.28, 1.68, 22.77], [-3.84, 7.88, 23.08], [-3.84, 4.04, 24.16], [-1.28, 5.76, 24.92], [-3.84, 0.98, 24.98], [-0.96, 8.79, 26.18], [-1.7, 2.61, 26.65], [-3.58, 6.54, 26.91], [-4.37, 8.97, 29.67], [-1.55, 7.97, 29.14], [-3.91, 2.52, 29.02], [-1.92, 4.97, 30.02], [-0.79, 1.63, 30.1], [-8.96, 7.68, 7.24], [-8.96, 3.75, 7.73], [-6.4, 5.83, 8.5], [-8.96, 0.95, 8.92], [-6.4, 8.96, 9.58], [-6.39, 3.1, 10.56], [-8.95, 6.44, 10.91], [-8.96, 0.73, 12.08], [-6.4, 8.58, 12.78], [-8.96, 3.8, 12.84], [-6.4, 5.52, 13.61], [-6.4, 1.68, 14.68], [-8.96, 7.88, 14.99], [-8.96, 4.04, 16.06], [-6.4, 5.76, 16.83], [-8.96, 0.98, 16.89], [-6.4, 8.82, 17.65], [-6.4, 3.1, 18.73], [-8.96, 6.46, 19.04], [-8.96, 0.74, 20.11], [-6.4, 8.58, 20.88], [-8.96, 3.8, 20.93], [-6.4, 5.52, 21.7], [-6.4, 1.68, 22.77], [-8.96, 7.88, 23.08], [-8.96, 4.04, 24.16], [-6.4, 5.76, 24.92], [-8.96, 0.98, 24.98], [-6.52, 8.93, 25.91], [-6.08, 3.04, 26.81], [-9.44, 5.36, 27.42], [-8.57, 8.55, 29.42], [-6.57, 6.33, 27.6], [-8.93, 1.71, 27.38], [-5.85, 5.6, 30.68], [-7.37, 2.59, 30.42], [-6.48, 9.51, 50.4], [-8.47, 7.1, 50.18], [-9.32, 0.13, 49.74], [-7.75, 1.19, 49.54], [-1.16, 7.33, 49.58], [-0.11, 3.85, 49.31], [-3.86, 7.55, 49.95], [-1.73, 0.35, 49.05], [-0.38, 8.73, 48.63], [-4.44, 0.42, 48.39], [-2.98, 1.74, 48.59], [-1.16, 2.79, 48.2], [-7.48, 0.75, 47.83], [-8.95, 8.03, 47.59], [-10.0, 0.73, 47.08], [-1.27, 8.11, 46.91], [-2.41, 1.14, 46.41], [-0.67, 2.17, 46.13], [-4.25, 8.19, 46.21], [-8.43, 9.44, 46.14], [-6.89, 8.48, 45.77], [-10.19, 6.03, 45.69], [-3.65, 0.14, 45.23], [-7.79, 1.42, 45.21], [-1.18, 7.4, 45.21], [-9.55, 8.5, 44.86], [-0.45, 1.54, 44.44], [-1.99, 8.96, 44.29], [-3.05, 1.62, 43.74], [-4.59, 9.04, 43.6], [-0.61, 6.86, 43.17], [-9.04, 7.94, 42.88], [-7.53, 9.14, 42.89], [-1.38, 0.88, 42.83], [-10.22, 9.34, 42.34], [-8.37, 2.19, 42.39], [-1.84, 5.88, 41.92], [-0.81, 2.39, 41.85], [-4.43, 8.38, 41.87], [-2.61, 9.45, 41.57], [-8.88, 7.27, 41.15], [-0.18, 5.13, 41.0], [-1.23, 7.35, 40.45], [-7.9, 0.43, 40.31], [-3.92, 7.81, 39.88], [-2.1, 8.89, 39.59], [-0.6, 0.54, 39.6], [-9.81, 6.61, 39.54], [-3.29, 0.73, 39.05], [-1.43, 3.15, 39.1], [-10.27, 2.05, 38.62], [-9.24, 8.12, 38.56], [-7.74, 9.33, 38.58], [-0.8, 5.63, 38.28], [-1.94, 8.23, 37.86], [-8.61, 1.3, 37.71], [-4.54, 8.31, 37.16], [-0.97, 1.39, 37.02], [-7.23, 8.77, 36.59], [-0.19, 5.16, 36.36], [-8.96, 6.29, 36.41], [-2.85, 7.56, 36.27], [-1.46, 6.45, 35.73], [-9.87, 8.73, 35.62], [-8.28, 7.73, 35.3], [-2.34, 9.06, 35.23], [-0.78, 0.63, 35.33], [-9.27, 1.74, 34.96], [-5.26, 9.33, 34.48], [-1.66, 2.19, 34.38], [-7.93, 9.14, 33.71], [-8.94, 6.53, 33.83], [-0.44, 0.11, 33.12], [-8.92, 1.07, 32.94], [-2.14, 7.21, 32.88], [-0.98, 3.76, 33.08], [-9.95, 2.62, 32.27], [-2.75, 0.33, 31.51], [-1.44, 8.53, 31.8], [-0.43, 5.22, 31.99], [-8.92, 6.28, 32.03], [-7.32, 7.47, 31.63], [-8.71, 0.7, 31.1], [-9.91, 7.74, 31.36], [-1.36, 4.73, 50.4], [-3.35, 2.32, 50.18], [-4.2, 4.91, 49.74], [-2.63, 5.97, 49.54], [-6.28, 2.55, 49.58], [-5.23, 8.63, 49.31], [-8.98, 2.77, 49.95], [-6.85, 5.13, 49.05], [-5.5, 3.95, 48.63], [-9.56, 5.2, 48.39], [-8.1, 6.52, 48.59], [-6.28, 7.57, 48.2], [-2.36, 5.53, 47.83], [-3.83, 3.25, 47.59], [-4.88, 5.51, 47.08], [-6.39, 3.33, 46.91], [-7.53, 5.92, 46.41], [-5.79, 6.95, 46.13], [-9.37, 3.41, 46.21], [-3.31, 4.66, 46.14], [-1.77, 3.7, 45.77], [-5.07, 1.25, 45.69], [-8.77, 4.92, 45.23], [-2.67, 6.2, 45.21], [-6.3, 2.62, 45.21], [-4.43, 3.72, 44.86], [-5.57, 6.32, 44.44], [-7.11, 4.18, 44.29], [-8.17, 6.4, 43.74], [-9.71, 4.26, 43.6], [-5.73, 2.08, 43.17], [-3.92, 3.16, 42.88], [-2.41, 4.36, 42.89], [-6.5, 5.66, 42.83], [-5.1, 4.56, 42.34], [-3.25, 6.97, 42.39], [-6.96, 1.1, 41.92], [-5.93, 7.17, 41.85], [-9.55, 3.6, 41.87], [-7.73, 4.67, 41.57], [-3.76, 2.49, 41.15], [-5.3, 0.35, 41.0], [-6.35, 2.57, 40.45], [-2.78, 5.21, 40.31], [-9.04, 3.03, 39.88], [-7.22, 4.11, 39.59], [-5.72, 5.32, 39.6], [-4.69, 1.83, 39.54], [-8.41, 5.51, 39.05], [-6.55, 7.93, 39.1], [-5.15, 6.83, 38.62], [-4.12, 3.34, 38.56], [-2.62, 4.55, 38.58], [-5.92, 0.85, 38.28], [-7.07, 3.45, 37.86], [-3.49, 6.08, 37.71], [-9.66, 3.53, 37.16], [-6.09, 6.17, 37.02], [-2.11, 3.99, 36.59], [-5.38, 0.31, 36.29], [-3.89, 1.51, 36.33], [-8.06, 2.79, 36.25], [-6.51, 1.79, 35.55], [-4.85, 3.94, 35.48], [-3.17, 2.98, 35.38], [-7.35, 4.18, 35.06], [-5.95, 5.65, 35.29], [-4.13, 6.62, 35.02], [-10.31, 4.35, 34.63], [-6.56, 7.22, 34.37], [-2.72, 4.5, 33.92], [-4.23, 2.23, 33.71], [-5.5, 5.07, 33.33], [-3.64, 6.02, 33.09], [-7.4, 2.24, 33.02], [-6.12, 8.65, 32.86], [-4.76, 7.48, 32.28], [-8.07, 4.86, 31.14], [-5.89, 3.14, 33.75], [-5.5, 0.47, 31.68], [-3.93, 2.04, 31.44], [-2.26, 3.0, 31.74], [-3.63, 5.33, 31.41], [-5.48, 3.21, 31.78]], "largest_force_eV_per_A": 0.102}, "notes_on_the_results": {"warnings": ["Alone, the slab of Ta₂O₅ carries a field, by which its bare levels were moved 0.21 eV.", "The joined cell has next to no gap in r²SCAN, so the offsets depend on how the states there are filled.", "The joined cell has rearranged, moving an atom of Si in Sr₂Si by 2.6 Å and an atom of Ta in Ta₂O₅ by 2.0 Å, and another search could end elsewhere.", "The crystals have begun to react or mix, and the values include that. These atoms have lost at least half of their shortest bonds to their own crystal, and are bonded to the other: 1 O of Ta₂O₅ (from Ta to Sr)."]}, "run_times": ["structure search with the learned potential PET-MAD and D3 (240 atoms): 892 s on 16 vCPUs (AMD EPYC).", "r²SCAN+rVV10 potentials and edges of a bulk crystal in our DFT code, 2 runs (12 to 14 atoms): 6 to 9 s each on 16 vCPUs (AMD EPYC, Intel Xeon).", "HSE06 band edges of a bulk crystal in our DFT code, 2 runs (12 to 14 atoms): 10 s each on 16 vCPUs (AMD EPYC).", "r²SCAN+rVV10 relaxation of a slab in our DFT code, 3 runs (72 to 240 atoms): 62 to 2,119 s each on 16 vCPUs (AMD EPYC, Intel Xeon).", "r²SCAN+rVV10 single point of a slab in our DFT code, 3 runs (72 to 240 atoms): 27 to 266 s each on 16 vCPUs (AMD EPYC, Intel Xeon)."]}